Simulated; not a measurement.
{"formula": "Fr2BeH4", "space_group": "Pnma", "property": "pair of antisites", "of": {"defect": "Be and Fr on each other's sites", "ends_as": "another defect, in which an exchanged atom lies far from the site that it was given", "charge": 0}, "method": {"name": "r²SCAN supercell, relaxed in a fixed cell", "program": "dft", "known_error": "It wasn't checked against measurement; in our tests larger cells changed it by up to 0.52 eV, and may change it by more where the two atoms aren't neighbours or leave their sites."}, "notes": ["Two nearby atoms of unlike elements, from among Be and Fr, were exchanged in a supercell of 84 atoms that repeats every 10.6 Å, and all atoms were relaxed in the fixed cell.", "Only the neutral defect was calculated, though in a crystal with a gap a charged one may cost less.", "An element's sites are numbered in the order in which the structure lists them.", "The values leave out spin–orbit coupling.", "The remaining notes are on the crystal's structure and ground state.", "Rough estimates, from structures that learned potentials relaxed, put some other structures of this formula higher, and DFT didn't calculate them.", "Nearly all the compounds of Fr from which the hull is built are copies of like elements' compounds, so a missing competing phase is likelier than usual.", "The gap in r²SCAN is typically 20 to 30% too narrow, by our tests."], "caution": "Some of these results are doubtful; see the notes after them.", "values": {"energy_to_exchange_two_nearby_atoms_eV": 3.62}, "structure": {"cell": {"a": 8.561, "b": 6.206, "c": 10.882}, "sites": [["Fr", "4c", 0.011, 0.25, 0.1803], ["Fr", "4c", 0.3456, 0.25, 0.905], ["Be", "4c", 0.2502, 0.25, 0.5884], ["H", "4c", 0.1948, 0.25, 0.4603], ["H", "4c", 0.4213, 0.25, 0.5957], ["H", "8d", 0.1893, 0.0569, 0.6496]], "relaxed_in": "r²SCAN", "starting_structure": "a guess, made by putting other elements into another crystal's structure, with its cell estimated from like compounds, by learned potentials and a fit to DFT's volumes"}, "ground_state": {"method": "r²SCAN", "program": "dft", "energy_above_hull_meV_per_atom": 0, "magnetic_order": "none"}, "notes_on_the_results": {"notes": ["The cheapest pair that stays exchanged is Be–Fr2 (5.10 Å), whose exchange takes 3.62 eV.", "The exchanged Fr ends 2.2 Å and the exchanged Be ends 1.7 Å from the site that it was given, so the energy is that of what the swap turns into, and not of a plain pair of antisites. The distances that shorten by 0.4 Å or more, to under 3.6 Å, are 1 Fr–H from 3.29 to 2.80 Å, 2 Fr–H from 3.43 to 2.99 Å, 1 Fr–H from 3.63 to 3.07 Å, 1 Be–H from 3.63 to 1.38 Å, 1 Fr–H from 4.87 to 3.12 Å, 1 Fr–H from 4.38 to 3.19 Å and 32 more, which may include new bonds. In all, 3 Fr, 2 Be and 9 H move by 0.7 to 3.5 Å.", "The crystal's gap in r²SCAN is 4.52 eV, and the swap leaves 6.0 electrons in it, about 1.0 eV above the valence band. Its empty levels lie down to about 0.1 eV under the conduction band, and further filled levels lie up to about 0.1 eV above the valence band.", "A learned potential (PET-OMat) didn't learn Fr, so DFT started from the undistorted crystal. Other minima weren't looked for, and one may be lower. Also relaxed: Be–Fr1 (4.58 Å), 0.10 eV higher; Be–Fr1 (4.89 Å), 0.72 eV higher. Be–Fr2 (3.78 Å), Be–Fr2 (3.54 Å), Be–Fr2 (3.46 Å), Be–Fr1 (3.85 Å) and Be–Fr1 (3.68 Å) don't count, since on relaxing one of the two atoms goes back to its own site. But the exchange of Be–Fr2 (3.78 Å) then leaves another defect, with an atom of H 1.5 Å from the nearest H site. That takes only about 2.7 eV, on the relaxation's k-points and with no further check, so the crystal may disorder more easily than its swap suggests."]}, "run_times": {"this_property": ["Choice of a supercell, 2 runs: 2 to 3 s each on 16 vCPUs.", "r²SCAN relaxation in a fixed cell, 9 runs (84 atoms, 4 k-points): from 5.0 min (11 steps) to 26 min (36 steps) on 16 vCPUs, summing to 2.7 h.", "r²SCAN single point, 18 runs (84 atoms): from 64 s (12 k-points) to 3.4 min (4 k-points, spin-polarised) on 16 vCPUs, summing to 35 min.", "r²SCAN single point, 2 runs (28 atoms): 22 s (12 k-points) and 43 s (36 k-points) on 4 vCPUs (Intel Xeon).", "Together these used 52 vCPU-hours.", "Its runs, timed or not, include those on the perfect crystal."]}}